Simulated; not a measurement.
{"material": "F-43m InAs(111)A on R-3 NiTiO₃(0001)", "family": "junctions of semiconductors and insulators", "design": {"substrate": "NiTiO3", "film": "InAs", "fit": 1}, "method": "One abrupt interface between two stoichiometric slabs in vacuum, at 0 K, with the film strained to the substrate. Indices are on the axes of each space group's standard setting. Each crystal was relaxed beforehand in r²SCAN+rVV10 in VASP. The learned potential PET-MAD ranked its faces and endings, and with D3 chose the arrangement, and but for magnetic metals and some other magnets set the film's thinning and inner displacements and each slab's far face, which DFT holds as they are. r²SCAN+rVV10 in our DFT code (PAW, 480 eV, dipole correction) relaxed up to 6 Å on each side of the interface, and the same atoms of each slab alone, for up to three pairs of endings. The values are those of the pair with the highest work of separation less the cost of its two cuts, which is the potential's less what the bare slabs gain in DFT. Band edges are those of the unstrained bulk crystals in HSE06, plus any spin–orbit shift from r²SCAN in VASP, lined up by the atoms' potentials in each slab's middle, and followed to the interface along any field there.", "check_against_measurements": {"summary": "The valence offsets were compared with published measurements on 103 pairs, whatever face was measured, and the conduction offsets on 40, many of them derived from measured gaps. They were 0.91 and 0.93 eV off (root mean square). Half of the valence offsets were within 0.38 eV, but 19 missed by over 1 eV, and the worst by 3.9 eV. Sorted afterwards, those with a face that is said to be made neutral by a partly filled plane, or with a warning of a field, did no better than predicting no change, and those with a gap of over 6 eV were about 1.2 eV off. The work and the dipole are unchecked. About a fifth of the library was added after this comparison: most of its magnets, ordered alloys and semimetals, every crystal of over 24 atoms, and those with Pr, Nd or a noble gas.", "properties": {"valence offset": {"bar": "missed, with a mean error in a change of 0.92 eV, against a bar of 0.35 and 1.76 for predicting no change", "least_change_taken_as_resolved": "0.95 eV"}, "conduction offset": {"bar": "missed, with a mean error in a change of 0.70 eV, against a bar of 0.35 and 1.42 for predicting no change", "least_change_taken_as_resolved": "0.95 eV"}}}, "known_limit": "Our DFT code often warns that a k-mesh, which is shifted off Γ, lacks the crystal's symmetry. For 107 bulk crystals with that warning, the HSE06 gaps were within 0.1 eV of VASP's. Its effect on the slabs is untested.", "warnings": ["HSE06 can miss a magnet's gap by over 1 eV. It makes those of iron(III)'s and chromium(III)'s oxides too wide, and those of manganese(II)'s compounds too narrow.", "Nothing tests how far the two crystals would react in time, or whether this interface could be grown. Other faces, endings or oxygen contents can give very different values."], "caution": "Some of these results are doubtful; see the notes after them.", "substrate": {"formula": "NiTiO3", "space_group": "R-3", "lattice_lengths_A": [5.018, 5.018, 13.658], "face": "(0001)", "cells_in_the_ending": 1, "outer_planes_before_relaxing": "Ni, O₃ at 0.9 Å, Ti at 1.7 Å, Ti at 2.4 Å", "on_the_relaxed_bare_face": "each element's outermost atom lies at a depth of 0.0 Å for Ni, 0.5 Å for O and 1.3 Å for Ti", "hse06_gap_eV": 4.17, "r2scan_rvv10_gap_without_spin_orbit_coupling_eV": 2.34, "spin_orbit_coupling_included": false, "bare_ionisation_energy_eV": 7.24, "bare_electron_affinity_eV": 3.08}, "film": {"formula": "InAs", "space_group": "F-43m", "lattice_lengths_A": [6.088, 6.088, 6.088], "face": "(111)A", "cells_in_the_ending": 4, "outer_planes_before_relaxing": "In₃, As₄ at 0.9 Å", "on_the_relaxed_bare_face": "each element's outermost atom lies at a depth of 0.0 Å for In and 0.1 Å for As", "note": "The lattice lengths are the unstrained crystal's, and the bare levels the strained film's.", "hse06_gap_eV": 0.29, "r2scan_rvv10_gap_without_spin_orbit_coupling_eV": 0.12, "spin_orbit_coupling_included": true, "bare_ionisation_energy_eV": 4.53, "bare_electron_affinity_eV": 4.24}, "fit": "4 cells of InAs(111)A on 3 of NiTiO₃(0001), with [01-1] along [10-10], in 65.4 Å² and 176 atoms; the film is strained by +1.0% and +1.0% in the plane and −0.6% along its normal", "values": {"valence_offset_eV": 2.64, "conduction_offset_eV": -1.23, "work_of_separation_J_per_m2": 1.08, "shortest_distance_across_A": 2.27, "interface_dipole_eV": -0.07, "alignment": "straddling (type I), with the lower conduction edge in InAs and the higher valence edge in InAs"}, "standard_errors": {}, "definitions": {"valence_offset_eV": "The film's valence edge less the substrate's.", "conduction_offset_eV": "The film's conduction edge less the substrate's.", "work_of_separation_J_per_m2": "The energy to part the interface into two relaxed slabs, with the film still strained.", "shortest_distance_across_A": "The shortest distance between an atom of the substrate and one of the film.", "interface_dipole_eV": "How far joining raises the film's levels against the substrate's, from where a common vacuum level puts them."}, "search": ["the learned potential PET-MAD, with D3's dispersion, relaxed 32 placings of 2 pairs of endings, and has a work of separation of 1.00 J/m² for this one", "NiTiO₃ ends, before relaxing and in one cell of its face, in Ni, O₃ at 0.9 Å, Ti at 1.7 Å, Ti at 2.4 Å", "InAs(111)A is made neutral by a partly filled outer plane, and ends, before relaxing and in 4 cells of its face, in In₃, As₄ at 0.9 Å", "the potential has no spin, and was given Mg in place of Ni"], "other_endings": ["in the same DFT with InAs ending in As, In₄ at 2.6 Å, which ranks 0.67 J/m² behind: valence offset +1.65 eV, conduction offset −2.22 eV, dipole −0.36 eV and work of separation 0.45 J/m², with a bare ionisation energy of 5.24 eV for InAs and As–O nearest across (its joined cell's furthest atom, of As, moved 2.25 Å; less sure, for a rearranged joined cell and a rearranged bare slab)"], "bonding": "shortest distance across 2.27 Å (In–O, the film's atom first); contacts within 1.17 times their covalent radii and 0.7 Å of both atoms' shortest: In–O 4.6 per nm² at 2.27 Å, As–Ni 1.5 per nm² at 2.27 Å", "magnetism": ["bulk NiTiO₃ is antiferromagnetic, with 1.6 µB on Ni, which came lowest from 8 collinear starts in VASP's r²SCAN before it was relaxed, by 3 meV for each magnetic atom; longer and non-collinear orders weren't tried, and the real crystal's may differ", "in our DFT code's spheres, which differ from VASP's, its magnetic atoms nearest the interface have 1.4 to 1.6 µB on Ni, against 1.5 µB on Ni at the bare face; inside the slab they have 1.6 µB on Ni", "NiTiO₃'s cells are counted as magnetic ones, and its slab's moments needn't cancel", "with spins started as in the bulk, the joined cell has 0.0 µB, and its parts 0.0"], "moments_of_the_structures_atoms_bohr_magnetons": [1.54, 0.07, 0.07, 0.07, 0.01, -0.04, -0.07, -0.07, -0.07, -1.62, -1.63, -0.07, -0.07, -0.07, -0.04, 0.04, 0.07, 0.07, 0.07, 1.62, 1.61, 0.07, 0.07, 0.07, 0.05, -0.04, -0.07, -0.07, -0.07, -1.61, -1.6, -0.07, -0.02, -0.08, -0.03, 0.0, 0.04, 0.03, 0.05, 1.59, 1.54, 0.07, 0.07, 0.07, 0.01, -0.04, -0.07, -0.07, -0.07, -1.62, -1.63, -0.07, -0.07, -0.07, -0.04, 0.04, 0.07, 0.07, 0.07, 1.62, 1.61, 0.07, 0.07, 0.07, 0.04, -0.04, -0.07, -0.07, -0.07, -1.62, -1.62, -0.02, -0.08, -0.07, -0.03, 0.0, 0.03, 0.05, 0.04, 1.42, 1.54, 0.07, 0.07, 0.07, 0.01, -0.04, -0.07, -0.07, -0.07, -1.62, -1.63, -0.07, -0.07, -0.07, -0.04, 0.04, 0.07, 0.07, 0.07, 1.62, 1.62, 0.07, 0.07, 0.07, 0.05, -0.04, -0.07, -0.07, -0.07, -1.62, -1.62, -0.08, -0.07, -0.02, -0.03, 0.0, 0.05, 0.04, 0.03, 1.55, 0.0, 0.0, 0.0, 0.0, 0.0, 0.0, -0.0, 0.0, 0.0, 0.0, 0.0, 0.0, 0.0, 0.0, 0.0, 0.0, 0.0, 0.0, 0.0, 0.0, 0.0, 0.0, 0.0, 0.0, 0.0, 0.0, 0.0, 0.0, 0.0, 0.0, 0.0, 0.0, 0.0, 0.0, 0.0, 0.0, 0.0, 0.0, 0.0, 0.0, 0.0, 0.01, 0.0, 0.0, 0.0, 0.0, -0.0, 0.0, 0.0, 0.03, 0.09, 0.03, 0.03, 0.0, 0.0, 0.0], "structure": {"cell_A": [[7.528, 4.346, 0.0], [-7.528, 4.346, 0.0], [0.0, 0.0, 56.0]], "symbols": "Ni O O O Ti Ti O O O Ni Ni O O O Ti Ti O O O Ni Ni O O O Ti Ti O O O Ni Ni O O O Ti Ti O O O Ni Ni O O O Ti Ti O O O Ni Ni O O O Ti Ti O O O Ni Ni O O O Ti Ti O O O Ni Ni O O O Ti Ti O O O Ni Ni O O O Ti Ti O O O Ni Ni O O O Ti Ti O O O Ni Ni O O O Ti Ti O O O Ni Ni O O O Ti Ti O O O Ni In As As As As In In In In As As As As In In In In As As As As In In In In As As As As In In In In As As As As In In In In As As As As In In In In As As As As In In In", "substrate_atoms": 120, "positions_from_the_learned_potential_A": [[-0.0, 5.8, 7.13], [-3.39, 3.08, 7.48], [1.85, 5.75, 7.48], [-5.99, 4.21, 7.48], [2.51, 7.24, 8.31], [2.51, 4.35, 8.82], [-4.18, 4.21, 9.69], [3.23, 5.86, 9.69], [0.95, 7.32, 9.69], [-0.0, 5.8, 10.65], [-5.02, 2.9, 11.17], [-0.82, 4.49, 12.12], [-0.72, 7.16, 12.12], [1.54, 5.74, 12.12], [0.0, 8.69, 12.91], [-0.0, 5.79, 13.53], [-1.69, 5.65, 14.32], [0.72, 7.33, 14.32], [0.97, 4.4, 14.32], [2.51, 7.24, 15.27], [2.51, 4.35, 15.72], [1.69, 5.94, 16.67], [-5.74, 4.26, 16.67], [-3.48, 2.84, 16.67], [0.0, 5.79, 17.46], [2.51, 7.24, 18.08], [0.82, 7.1, 18.87], [0.72, 4.43, 18.87], [-1.54, 5.85, 18.87], [-7.51, 4.35, 19.79], [-0.0, 5.79, 20.24], [-3.36, 3.07, 21.25], [1.65, 5.75, 21.44], [-5.98, 4.25, 21.3], [-4.98, 2.94, 22.2], [2.56, 4.39, 22.67], [-4.15, 4.16, 23.48], [3.31, 5.85, 23.41], [0.94, 7.41, 23.61], [0.0, 5.79, 22.95], [2.51, 1.45, 7.13], [-0.88, 7.43, 7.48], [-3.17, 5.75, 7.48], [4.05, 4.21, 7.48], [5.02, 2.9, 8.31], [-2.51, 4.35, 8.82], [5.86, 4.21, 9.69], [-1.79, 5.86, 9.69], [3.46, 2.97, 9.69], [2.51, 1.45, 10.65], [5.02, 2.9, 11.17], [-5.84, 4.49, 12.12], [1.79, 2.81, 12.12], [-3.48, 5.74, 12.12], [2.51, 4.35, 12.91], [2.51, 1.45, 13.53], [0.82, 1.31, 14.32], [3.23, 2.98, 14.32], [-4.05, 4.4, 14.32], [-2.51, 7.24, 15.27], [-2.51, 4.35, 15.72], [-3.33, 5.94, 16.67], [4.3, 4.26, 16.67], [-0.97, 7.19, 16.67], [-5.02, 5.79, 17.46], [5.02, 2.9, 18.08], [3.33, 2.76, 18.87], [-4.3, 4.43, 18.87], [0.97, 1.51, 18.87], [2.5, 4.33, 19.79], [2.51, 1.45, 20.36], [-0.78, 7.24, 21.44], [-3.2, 5.73, 21.3], [4.04, 4.25, 21.25], [4.96, 2.91, 22.2], [-2.5, 4.28, 22.67], [5.82, 4.28, 23.4], [-1.87, 5.8, 23.61], [3.49, 3.01, 23.47], [-5.02, 5.79, 23.96], [5.02, 5.8, 7.13], [1.62, 3.08, 7.48], [-0.66, 1.4, 7.48], [-0.97, 4.21, 7.48], [-0.0, 2.9, 8.31], [-0.0, 8.69, 8.82], [0.84, 4.21, 9.69], [0.72, 1.51, 9.69], [-1.56, 2.97, 9.69], [-2.51, 1.45, 10.65], [-0.0, 2.9, 11.17], [4.2, 4.49, 12.12], [-3.23, 2.81, 12.12], [-0.97, 1.39, 12.12], [-2.51, 4.35, 12.91], [-2.51, 1.45, 13.53], [3.33, 5.65, 14.32], [-1.79, 2.98, 14.32], [5.99, 4.4, 14.32], [0.0, 2.9, 15.27], [7.53, 4.35, 15.72], [-0.82, 1.59, 16.67], [-0.72, 4.26, 16.67], [1.54, 2.84, 16.67], [-2.51, 1.45, 17.46], [-0.0, 2.9, 18.08], [-1.69, 2.76, 18.87], [5.74, 4.43, 18.87], [3.48, 5.85, 18.87], [-2.53, 4.36, 19.79], [5.02, 5.79, 20.35], [1.66, 3.05, 21.3], [-0.68, 1.37, 21.25], [-0.87, 4.39, 21.44], [0.02, 2.84, 22.2], [7.47, 4.37, 22.67], [0.93, 4.17, 23.61], [0.66, 1.51, 23.47], [-1.6, 2.9, 23.41], [-2.51, 1.45, 24.49], [-1.86, 5.72, 48.87], [2.43, 5.86, 47.73], [-4.87, 5.84, 47.68], [-1.33, 7.77, 47.2], [-1.31, 3.74, 47.22], [4.8, 5.76, 46.7], [-2.85, 5.78, 45.99], [-6.13, 3.67, 46.61], [1.43, 3.66, 46.67], [-2.5, 1.45, 43.98], [-2.51, 5.8, 43.54], [-6.28, 3.66, 43.94], [1.24, 3.6, 43.98], [-0.01, 1.46, 43.03], [-0.01, 5.8, 43.03], [-3.78, 3.63, 43.03], [3.75, 3.63, 43.03], [-0.01, 1.46, 40.39], [-0.01, 5.8, 40.39], [-3.78, 3.63, 40.39], [3.75, 3.63, 40.39], [2.5, 1.46, 39.54], [2.5, 5.8, 39.54], [-1.27, 3.63, 39.54], [6.26, 3.63, 39.54], [2.5, 1.46, 36.9], [2.5, 5.8, 36.9], [-1.27, 3.63, 36.9], [6.26, 3.63, 36.9], [-2.52, 5.8, 36.04], [-2.52, 1.46, 36.04], [1.24, 3.63, 36.04], [-6.29, 3.63, 36.04], [-2.52, 5.8, 33.4], [-2.52, 1.46, 33.4], [1.24, 3.63, 33.4], [-6.29, 3.63, 33.4], [-0.01, 5.8, 32.55], [-0.01, 1.46, 32.55], [3.75, 3.63, 32.55], [-3.78, 3.63, 32.55], [-0.01, 5.8, 29.9], [-0.02, 1.47, 29.92], [3.78, 3.63, 29.92], [-3.78, 3.61, 29.92], [2.51, 5.78, 29.03], [2.5, 1.46, 29.17], [6.29, 3.64, 29.03], [-1.28, 3.63, 29.03], [2.8, 5.73, 26.42], [2.51, 1.45, 26.49], [6.19, 3.9, 26.42], [-1.46, 3.41, 26.42], [-2.28, 5.87, 25.91], [1.2, 7.74, 25.9], [1.08, 3.78, 25.9]], "relaxed_positions_A": [[-0.0, 5.8, 7.13], [-3.39, 3.08, 7.48], [1.85, 5.75, 7.48], [-5.99, 4.21, 7.48], [2.51, 7.24, 8.31], [2.51, 4.35, 8.82], [-4.18, 4.21, 9.69], [3.23, 5.86, 9.69], [0.95, 7.32, 9.69], [-0.0, 5.8, 10.65], [-5.02, 2.9, 11.17], [-0.82, 4.49, 12.12], [-0.72, 7.16, 12.12], [1.54, 5.74, 12.12], [0.0, 8.69, 12.91], [0.0, 5.79, 13.53], [-1.69, 5.65, 14.32], [0.72, 7.33, 14.32], [0.97, 4.4, 14.32], [2.51, 7.24, 15.27], [2.51, 4.35, 15.72], [1.69, 5.94, 16.67], [-5.74, 4.26, 16.67], [-3.48, 2.84, 16.67], [0.0, 5.79, 17.46], [2.51, 7.24, 18.08], [0.82, 7.1, 18.87], [0.72, 4.43, 18.87], [-1.54, 5.85, 18.87], [-7.51, 4.34, 19.84], [0.0, 5.79, 20.18], [-3.34, 3.06, 21.21], [1.67, 5.75, 21.37], [-5.98, 4.25, 21.22], [-4.97, 2.99, 22.17], [2.57, 4.41, 22.63], [-4.17, 4.25, 23.39], [3.34, 5.87, 23.36], [0.94, 7.37, 23.54], [-0.0, 5.79, 22.74], [2.51, 1.45, 7.13], [-0.88, 7.43, 7.48], [-3.17, 5.75, 7.48], [4.05, 4.21, 7.48], [5.02, 2.9, 8.31], [-2.51, 4.35, 8.82], [5.86, 4.21, 9.69], [-1.79, 5.86, 9.69], [3.46, 2.97, 9.69], [2.51, 1.45, 10.65], [5.02, 2.9, 11.17], [-5.84, 4.49, 12.12], [1.79, 2.81, 12.12], [-3.48, 5.74, 12.12], [2.51, 4.35, 12.91], [2.51, 1.45, 13.53], [0.82, 1.31, 14.32], [3.23, 2.98, 14.32], [-4.05, 4.4, 14.32], [-2.51, 7.24, 15.27], [-2.51, 4.35, 15.72], [-3.33, 5.94, 16.67], [4.3, 4.26, 16.67], [-0.97, 7.19, 16.67], [-5.02, 5.79, 17.46], [5.02, 2.9, 18.08], [3.33, 2.76, 18.87], [-4.3, 4.43, 18.87], [0.97, 1.51, 18.87], [2.5, 4.33, 19.84], [2.51, 1.45, 20.3], [-0.79, 7.26, 21.37], [-3.2, 5.73, 21.22], [4.04, 4.27, 21.21], [4.92, 2.89, 22.17], [-2.48, 4.26, 22.63], [5.79, 4.3, 23.36], [-1.84, 5.82, 23.54], [3.42, 2.96, 23.39], [-5.02, 5.8, 24.19], [5.02, 5.8, 7.13], [1.62, 3.08, 7.48], [-0.66, 1.4, 7.48], [-0.97, 4.21, 7.48], [-0.0, 2.9, 8.31], [-0.0, 8.69, 8.82], [0.84, 4.21, 9.69], [0.72, 1.51, 9.69], [-1.56, 2.97, 9.69], [-2.51, 1.45, 10.65], [-0.0, 2.9, 11.17], [4.2, 4.49, 12.12], [-3.23, 2.81, 12.12], [-0.97, 1.39, 12.12], [-2.51, 4.35, 12.91], [-2.51, 1.45, 13.53], [3.33, 5.65, 14.32], [-1.79, 2.98, 14.32], [5.99, 4.4, 14.32], [0.0, 2.9, 15.27], [7.53, 4.35, 15.72], [-0.82, 1.59, 16.67], [-0.72, 4.26, 16.67], [1.54, 2.84, 16.67], [-2.51, 1.45, 17.46], [0.0, 2.9, 18.08], [-1.69, 2.76, 18.87], [5.74, 4.43, 18.87], [3.48, 5.85, 18.87], [-2.52, 4.37, 19.84], [5.02, 5.79, 20.28], [1.66, 3.05, 21.22], [-0.7, 1.37, 21.21], [-0.87, 4.38, 21.37], [0.05, 2.82, 22.17], [7.44, 4.36, 22.63], [0.9, 4.19, 23.54], [0.75, 1.49, 23.39], [-1.6, 2.87, 23.36], [-2.51, 1.45, 24.48], [-1.87, 5.71, 48.83], [2.42, 5.85, 47.68], [-4.88, 5.83, 47.64], [-1.34, 7.77, 47.16], [-1.32, 3.74, 47.18], [4.79, 5.76, 46.66], [-2.86, 5.78, 45.94], [-6.15, 3.66, 46.57], [1.42, 3.65, 46.62], [-2.51, 1.45, 43.94], [-2.52, 5.79, 43.49], [-6.29, 3.66, 43.9], [1.23, 3.59, 43.93], [-0.02, 1.45, 42.99], [-0.02, 5.8, 42.99], [-3.79, 3.63, 42.99], [3.74, 3.63, 42.99], [-0.02, 1.45, 40.35], [-0.02, 5.8, 40.35], [-3.79, 3.63, 40.35], [3.74, 3.63, 40.35], [2.49, 1.45, 39.49], [2.49, 5.8, 39.49], [-1.28, 3.63, 39.49], [6.25, 3.63, 39.49], [2.49, 1.45, 36.85], [2.49, 5.8, 36.85], [-1.28, 3.63, 36.85], [6.25, 3.63, 36.85], [-2.53, 5.8, 36.0], [-2.53, 1.45, 36.0], [1.23, 3.63, 36.0], [-6.3, 3.63, 36.0], [-2.53, 5.8, 33.36], [-2.53, 1.45, 33.36], [1.23, 3.63, 33.36], [-6.3, 3.63, 33.36], [-0.02, 5.8, 32.5], [-0.02, 1.45, 32.5], [3.74, 3.63, 32.5], [-3.79, 3.63, 32.5], [0.0, 5.8, 29.84], [-0.05, 1.48, 29.88], [3.79, 3.64, 29.88], [-3.78, 3.59, 29.88], [2.51, 5.77, 28.94], [2.5, 1.45, 29.18], [6.29, 3.64, 28.94], [-1.29, 3.65, 28.94], [2.84, 5.7, 26.31], [2.51, 1.45, 26.47], [6.2, 3.93, 26.31], [-1.49, 3.42, 26.31], [-2.26, 5.89, 25.77], [1.21, 7.69, 25.77], [1.05, 3.81, 25.77]], "largest_force_eV_per_A": 0.067}, "notes_on_the_results": {"warnings": ["The slab of NiTiO₃ carries a field, by which its levels are put 0.16 eV lower at the interface than in its middle. The values are less sure for that.", "InAs's bare levels, and so the dipole, are those of its partly filled plane, and may be far from a real surface's. So may the line-up, where the crystals hardly bond.", "r²SCAN all but closes InAs's gap, so its edges are less sure.", "The joined cell has rearranged, moving an atom of Ni in NiTiO₃ by 1.6 Å, and another search could end elsewhere.", "Alone, the slab of NiTiO₃ has rearranged, moving an atom of Ni by 1.7 Å, much as in the joined cell. Its bare levels are that slab's, and the work is measured against it."]}, "run_times": ["structure search with the learned potential PET-MAD and D3 (176 atoms): 482 s on 16 vCPUs (AMD EPYC).", "r²SCAN+rVV10 potentials and edges of a bulk crystal in our DFT code, 2 runs (2 to 20 atoms): 4 to 50 s each on 16 vCPUs (AMD EPYC, Intel Xeon).", "HSE06 band edges of a bulk crystal in our DFT code (20 atoms): 26 s on 60 vCPUs (Intel Xeon).", "HSE06 band edges of a bulk crystal in our DFT code (2 atoms): 6 s on 16 vCPUs (AMD EPYC).", "r²SCAN+rVV10 relaxation of a slab in our DFT code, 6 runs (56 to 176 atoms): 73 to 3,727 s each on 16 vCPUs (Intel Xeon).", "r²SCAN+rVV10 single point of a slab in our DFT code, 2 runs (176 atoms): 884 to 1,571 s each on 60 vCPUs (Intel Xeon).", "r²SCAN+rVV10 single point of a slab in our DFT code, 3 runs (56 to 120 atoms): 161 to 562 s each on 16 vCPUs (Intel Xeon)."]}